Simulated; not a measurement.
{"series": "On bare rutile SnO₂(110), a reagent converts the oxide: one Sn atom leaves with CH₃ ligands, and the rest of the reagent stays", "what_changes": "the reagent", "about": "These values are gathered from the members' own records, and the series may have further members that aren't given here. A pair of members is compared in the methods that have both. The methods disagree on it if two put it in opposite orders, each by more than any stated margin, and it's otherwise too close to tell if one is within that margin. Signs are counted likewise. A percentage is null where the mean size is within the margin. Agreement between methods doesn't show that they're right.", "quantities": [{"quantity": "the energy of the conversion, in eV", "methods_and_checks": ["A model of a step in thermal atomic layer etching. Materials and reagents are varied systematically, so this pair needn't be a known or workable etch. Each value is the energy of its equation's right side less the left, so a large positive one is a very unfavourable step. What isn't in square brackets is a gas. Each gas is the one written molecule, though some would condense or form dimers, as those of Al and Ga do strongly. A conversion counts from the free reagent and the bare surface, so it includes the binding of all that stays. The merely adsorbed reagent may lie far lower, so a negative value doesn't show that the oxide is etched. Plane-wave PAW DFT, with no zero-point terms. Learned potentials proposed the structures, r²SCAN+rVV10 converged them, and any other method is a single point on those. RPBE has no dispersion term, so can put a state that dispersion binds, as it does a large adsorbed molecule, far too high. This sort of step hasn't been checked against measurements on surfaces. With two or more ligands on the atom, one search alone can miss a far lower form. "], "members": [{"member": "Al(CH₃)₃", "note": "[surface] + 2 Al(CH₃)₃ → [converted surface, 2 CH₃] + Sn(CH₃)₄. By a learned potential, the surface with 2 Al in place of its Sn atom, and 2 CH₃ adsorbed is metastable by about 2.6 eV. Its own record lists a doubt.", "r²SCAN+rVV10": -7.77, "HSE06-D3(BJ)": -8.02, "rev-vdW-DF2": -7.43, "RPBE": -6.31, "ωB97M-V": -8.05}, {"member": "B(CH₃)₃", "note": "[surface] + 2 B(CH₃)₃ → [converted surface, 2 CH₃] + Sn(CH₃)₄. By a learned potential, the surface with 2 B in place of its Sn atom, and 2 CH₃ adsorbed is metastable by about 0.9 eV. Its own record lists a doubt.", "r²SCAN+rVV10": -3.25, "HSE06-D3(BJ)": -3.51, "rev-vdW-DF2": -3.42, "RPBE": -2.4, "ωB97M-V": -3.76}, {"member": "Ga(CH₃)₃", "note": "[surface] + 2 Ga(CH₃)₃ → [converted surface, 2 CH₃] + Sn(CH₃)₄. By a learned potential, the surface with 2 Ga in place of its Sn atom, and 2 CH₃ adsorbed is metastable by about 1.8 eV. Its own record lists a doubt.", "r²SCAN+rVV10": -4.0, "HSE06-D3(BJ)": -4.16, "rev-vdW-DF2": -3.63, "RPBE": -2.47, "ωB97M-V": -4.16}, {"member": "In(CH₃)₃", "note": "[surface] + 2 In(CH₃)₃ → [converted surface, 2 CH₃] + Sn(CH₃)₄. By a learned potential, the surface with 2 In in place of its Sn atom, and 2 CH₃ adsorbed is metastable by about 1.4 eV. Its own record lists a doubt.", "r²SCAN+rVV10": -4.4, "HSE06-D3(BJ)": -4.39, "rev-vdW-DF2": -3.85, "RPBE": -2.72, "ωB97M-V": -4.47}, {"member": "Zn(CH₃)₂", "note": "[surface] + 2 Zn(CH₃)₂ → [converted surface] + Sn(CH₃)₄. Its own record lists a doubt.", "r²SCAN+rVV10": -1.96, "HSE06-D3(BJ)": -2.08, "rev-vdW-DF2": -1.28, "RPBE": -0.43, "ωB97M-V": -1.97}], "agreement": {"margin": 0.03, "all methods but RPBE": {"on_each_member's_sign": {"agree": 5, "disagree": 0}, "on_each_pair's_order": {"agree": 10, "disagree": 0}}, "all methods": {"on_each_member's_sign": {"agree": 5, "disagree": 0}, "on_each_pair's_order": {"agree": 10, "disagree": 0}}, "HSE06-D3(BJ) against r²SCAN+rVV10": {"on_each_member's_sign": {"agree": 5, "disagree": 0}, "on_each_pair's_order": {"agree": 10, "disagree": 0}, "mean_difference": -0.156, "mean_absolute_difference_as_percent_of_the_mean_size": 3.7, "mean_absolute_difference_in_changes_between_members_as_percent_of_their_mean_size": 5.2}, "rev-vdW-DF2 against r²SCAN+rVV10": {"on_each_member's_sign": {"agree": 5, "disagree": 0}, "on_each_pair's_order": {"agree": 10, "disagree": 0}, "mean_difference": 0.354, "mean_absolute_difference_as_percent_of_the_mean_size": 9.9, "mean_absolute_difference_in_changes_between_members_as_percent_of_their_mean_size": 15.0}, "ωB97M-V against r²SCAN+rVV10": {"on_each_member's_sign": {"agree": 5, "disagree": 0}, "on_each_pair's_order": {"agree": 10, "disagree": 0}, "mean_difference": -0.206, "mean_absolute_difference_as_percent_of_the_mean_size": 4.8, "mean_absolute_difference_in_changes_between_members_as_percent_of_their_mean_size": 9.5}, "RPBE against r²SCAN+rVV10": {"on_each_member's_sign": {"agree": 5, "disagree": 0}, "on_each_pair's_order": {"agree": 10, "disagree": 0}, "mean_difference": 1.41, "mean_absolute_difference_as_percent_of_the_mean_size": 33.0, "mean_absolute_difference_in_changes_between_members_as_percent_of_their_mean_size": 13.5}}}]}